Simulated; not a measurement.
{"material": "Fm-3m PtIn₂(111) on P6₃mc ZnS(0001)A [4H polytype]", "family": "metals on semiconductors and insulators", "design": {"substrate": "ZnS P6_3mc", "film": "PtIn2", "fit": 1}, "method": "One abrupt interface between two stoichiometric slabs in vacuum, at 0 K, with the film strained to the substrate. Indices are on the axes of each space group's standard setting. Each crystal was relaxed beforehand in r²SCAN+rVV10 in VASP. The learned potential PET-MAD ranked its faces and endings, and with D3 chose the arrangement, and but for magnetic metals and some other magnets set the film's thinning and inner displacements and each slab's far face, which DFT holds as they are. r²SCAN+rVV10 in our DFT code (PAW, 480 eV, dipole correction) relaxed up to 6 Å on each side of the interface, and the same atoms of each slab alone, for up to three pairs of endings. The values are those of the pair with the highest work of separation less the cost of its two cuts, which is the potential's less what the bare slabs gain in DFT. Band edges are those of the unstrained bulk crystals in HSE06, plus any spin–orbit shift from r²SCAN in VASP, lined up by the atoms' potentials in each slab's middle, and followed to the interface along any field there.", "check_against_measurements": {"summary": "The barriers were compared with published measurements on 249 pairs, whatever face was measured and with a pair's two barriers related by its measured gap, and were 0.45 eV off for electrons and 0.53 for holes (root mean square), with the largest misses on wide gaps. Their differences between two substrates under one metal beat predicting none, though for electrons only narrowly without the gaps of over 5 eV, but those between two metals on one substrate didn't: they were 0.44 eV off against 0.38, though 70% of those measured at 0.2 eV or more had the right sign. The works were compared with those of 62 pairs, mostly from liquid drops on ceramics or glass and then raised by 28% (the median by which the solid metals' calculated surface energies exceed their liquids' measured surface tensions), and were 0.76 J/m² too high on average, most of all on nitrides, SiC and diamond, and their differences were worse than predicting none (1.04 against 0.54 J/m²). The dipole is unchecked. Where two metals' barriers were calculated to differ by 0.65 eV or more, the measured difference was typically a third of that, so a ranking of metals is the calculation's, and may not hold in real contacts. The 25 electron barriers that were calculated at 0.6 eV or less, with 1.5 eV or more for holes, were 0.5 eV too low on average. About a fifth of the library was added after this comparison: most of its magnets, ordered alloys and semimetals, every crystal of over 24 atoms, and those with Pr, Nd or a noble gas. Eleven electron barriers with those metals, seven of them Cr's, were then 0.77 eV off, or 0.43 without Cr on BN, which was 2.2 eV too low. Three more were stopped unfinished.", "properties": {"electron barrier": {"bar": "missed, with an error in a change of substrate of 0.63 eV, against a bar of 0.40 and 1.31 for predicting no change", "least_change_taken_as_resolved": "0.65 eV"}, "hole barrier": {"bar": "missed, with an error in a change of substrate of 0.80 eV, against a bar of 0.40 and 1.71 for predicting no change", "least_change_taken_as_resolved": "0.8 eV"}}, "failed": {"a barrier's change between two metals on one substrate": "an error of 0.44 eV, against a bar of 0.40 and 0.38 for predicting no change", "work of separation": "an error in a change of 1.04 J/m², against a bar of 0.45 and 0.54 for predicting no change"}}, "warnings": ["Nothing tests how far the two crystals would react in time, or whether this interface could be grown. Other faces, endings or oxygen contents can give very different values."], "caution": "Some of these results are doubtful; see the notes after them.", "substrate": {"formula": "ZnS", "space_group": "P6_3mc", "lattice_lengths_A": [3.796, 3.796, 12.425], "face": "(0001)A", "cells_in_the_ending": 4, "outer_planes_before_relaxing": "S, Zn₄ at 2.3 Å", "on_the_relaxed_bare_face": "each element's outermost atom lies at a depth of 0.0 Å for S and 1.4 Å for Zn", "hse06_gap_eV": 3.44, "r2scan_rvv10_gap_without_spin_orbit_coupling_eV": 2.73, "spin_orbit_coupling_included": true, "bare_ionisation_energy_eV": 6.93, "bare_electron_affinity_eV": 3.48}, "film": {"formula": "PtIn2", "space_group": "Fm-3m", "lattice_lengths_A": [6.387, 6.387, 6.387], "face": "(111)", "cells_in_the_ending": 1, "outer_planes_before_relaxing": "In, Pt at 0.9 Å, In at 1.8 Å", "on_the_relaxed_bare_face": "each element's outermost atom lies at a depth of 0.0 Å for In and 1.0 Å for Pt", "note": "The lattice lengths are the unstrained crystal's, and the bare levels the strained film's.", "bare_work_function_eV": 4.17}, "fit": "3 cells of PtIn₂(111) on 4 of ZnS(0001)A, with [11-2] along [11-20], in 49.9 Å² and 100 atoms; the film is strained by −2.9% and −2.9% in the plane and +4.0% along its normal", "values": {"electron_barrier_eV": 1.65, "hole_barrier_eV": 1.8, "work_of_separation_J_per_m2": 0.78, "shortest_distance_across_A": 2.33, "interface_dipole_eV": -0.96}, "standard_errors": {}, "definitions": {"electron_barrier_eV": "The substrate's conduction edge less the Fermi level.", "hole_barrier_eV": "The Fermi level less the substrate's valence edge.", "work_of_separation_J_per_m2": "The energy to part the interface into two relaxed slabs, with the film still strained.", "shortest_distance_across_A": "The shortest distance between an atom of the substrate and one of the film.", "interface_dipole_eV": "How far joining raises the film's levels against the substrate's, from where a common vacuum level puts them."}, "search": ["the learned potential PET-MAD, with D3's dispersion, relaxed 32 placings of 2 pairs of endings, and has a work of separation of 0.79 J/m² for this one", "ZnS(0001)A is made neutral by a partly filled outer plane, and ends, before relaxing and in 4 cells of its face, in S, Zn₄ at 2.3 Å", "PtIn₂ ends, before relaxing and in one cell of its face, in In, Pt at 0.9 Å, In at 1.8 Å", "this ZnS is the 4H polytype, with four planes of anions to a repeat"], "other_endings": ["in the same DFT with ZnS ending in another arrangement of the same planes, which ranks 0.05 J/m² behind: electron barrier 1.66 eV, hole barrier 1.78 eV, dipole −1.01 eV and work of separation 0.78 J/m², with a bare ionisation energy of 6.96 eV for ZnS and Pt–S nearest across (its joined cell's furthest atom, of In, moved 0.96 Å; less sure, for a rearranged bare slab)"], "bonding": "shortest distance across 2.33 Å (Pt–S, the film's atom first); contacts within 1.17 times their covalent radii and 0.7 Å of both atoms' shortest: Pt–S 2.0 per nm² at 2.33 Å, In–S 4.0 per nm² at 2.63–2.89 Å, In–Zn 6.0 per nm² at 2.71–2.77 Å", "structure": {"cell_A": [[7.592, 0.0, 0.0], [-3.796, 6.575, 0.0], [0.0, 0.0, 53.76]], "symbols": "S S S Zn Zn Zn Zn S S S S Zn Zn Zn Zn S S S S Zn Zn Zn Zn S S S S Zn Zn Zn Zn S S S S Zn Zn Zn Zn S S S S Zn Zn Zn Zn S S S S Zn Zn Zn Zn S S S S Zn Zn Zn Zn S In Pt In In Pt In In Pt In In Pt In In Pt In In Pt In In Pt In In Pt In In Pt In In Pt In In Pt In In Pt In", "substrate_atoms": 64, "positions_from_the_learned_potential_A": [[1.86, 5.5, 7.33], [3.79, 2.16, 7.33], [-1.86, 5.51, 7.33], [3.79, 6.14, 8.27], [5.31, 3.52, 8.26], [3.8, 0.01, 8.21], [2.28, 3.52, 8.27], [-0.0, 0.02, 10.53], [-1.89, 3.28, 10.53], [3.8, 0.0, 10.56], [1.88, 3.28, 10.53], [5.68, 1.09, 11.31], [3.79, 4.39, 11.33], [1.91, 1.09, 11.31], [-0.0, 4.41, 11.31], [5.69, 1.1, 13.65], [3.8, 4.38, 13.65], [1.9, 1.1, 13.65], [0.0, 4.38, 13.65], [0.0, 0.0, 14.43], [-1.9, 3.29, 14.43], [0.0, 6.57, 14.43], [1.9, 3.29, 14.43], [0.0, 0.0, 16.75], [-1.9, 3.29, 16.75], [0.0, 6.57, 16.75], [1.9, 3.29, 16.75], [1.9, 5.48, 17.53], [3.8, 2.19, 17.53], [-1.9, 5.48, 17.53], [0.0, 2.19, 17.53], [1.9, 5.48, 19.86], [3.8, 2.19, 19.86], [-1.9, 5.48, 19.86], [0.0, 2.19, 19.86], [0.0, 0.0, 20.64], [-1.9, 3.29, 20.64], [0.0, 6.57, 20.64], [1.9, 3.29, 20.64], [0.0, 0.0, 22.96], [-1.9, 3.29, 22.96], [0.0, 6.57, 22.96], [1.9, 3.29, 22.96], [5.69, 1.1, 23.74], [3.8, 4.38, 23.74], [1.9, 1.1, 23.74], [0.0, 4.38, 23.74], [5.68, 1.11, 26.08], [3.78, 4.4, 26.05], [1.9, 1.06, 26.07], [0.02, 4.38, 26.06], [7.57, 0.01, 26.87], [-1.9, 3.33, 26.82], [0.01, 6.56, 26.88], [1.91, 3.26, 26.82], [3.75, 6.55, 29.21], [-1.91, 3.38, 29.13], [0.02, 6.53, 29.22], [1.95, 3.21, 29.14], [1.89, 5.39, 29.99], [3.87, 2.17, 29.93], [-1.92, 5.56, 30.07], [-0.02, 2.19, 29.85], [-0.28, 2.8, 32.03], [-0.7, 4.44, 46.43], [4.36, 0.06, 45.49], [1.83, 0.06, 44.44], [4.36, 0.06, 42.67], [1.83, 0.06, 41.66], [-0.71, 4.44, 40.64], [1.82, 0.05, 38.84], [-0.71, 4.42, 37.81], [4.34, 0.03, 36.83], [-0.78, 4.38, 34.94], [4.27, 0.06, 34.04], [-1.95, 6.41, 32.7], [6.89, 0.05, 46.43], [0.56, 2.25, 45.49], [5.62, 2.25, 44.44], [0.56, 2.25, 42.67], [5.62, 2.25, 41.66], [6.89, 0.05, 40.64], [5.62, 2.25, 38.84], [6.87, 0.07, 37.82], [0.58, 2.24, 36.79], [6.83, 0.15, 34.96], [0.69, 2.21, 34.05], [4.77, 2.28, 32.46], [3.1, 2.25, 46.43], [4.36, 4.44, 45.49], [1.83, 4.44, 44.44], [4.36, 4.44, 42.67], [1.83, 4.44, 41.66], [3.09, 2.25, 40.64], [1.82, 4.44, 38.84], [3.11, 2.25, 37.87], [4.34, 4.47, 36.83], [3.09, 2.23, 35.11], [4.19, 4.45, 34.06], [1.87, 4.76, 32.6]], "relaxed_positions_A": [[1.86, 5.5, 7.33], [3.79, 2.16, 7.33], [-1.86, 5.51, 7.33], [3.79, 6.14, 8.27], [5.31, 3.52, 8.26], [3.8, 0.01, 8.21], [2.28, 3.52, 8.27], [-0.0, 0.02, 10.53], [-1.89, 3.28, 10.53], [3.8, 0.0, 10.56], [1.88, 3.28, 10.53], [5.68, 1.09, 11.31], [3.79, 4.39, 11.33], [1.91, 1.09, 11.31], [-0.0, 4.41, 11.31], [5.69, 1.1, 13.65], [3.8, 4.38, 13.65], [1.9, 1.1, 13.65], [0.0, 4.38, 13.65], [0.0, 0.0, 14.43], [-1.9, 3.29, 14.43], [0.0, 6.57, 14.43], [1.9, 3.29, 14.43], [0.0, 0.0, 16.75], [-1.9, 3.29, 16.75], [0.0, 6.57, 16.75], [1.9, 3.29, 16.75], [1.9, 5.48, 17.53], [3.8, 2.19, 17.53], [-1.9, 5.48, 17.53], [0.0, 2.19, 17.53], [1.9, 5.48, 19.86], [3.8, 2.19, 19.86], [-1.9, 5.48, 19.86], [0.0, 2.19, 19.86], [0.0, 0.0, 20.64], [-1.9, 3.29, 20.64], [0.0, 6.57, 20.64], [1.9, 3.29, 20.64], [0.0, 0.0, 22.96], [-1.9, 3.29, 22.96], [0.0, 6.57, 22.96], [1.9, 3.29, 22.96], [5.69, 1.1, 23.74], [3.8, 4.38, 23.74], [1.9, 1.1, 23.74], [0.0, 4.38, 23.74], [5.69, 1.11, 26.08], [3.79, 4.4, 26.05], [1.9, 1.06, 26.08], [0.03, 4.38, 26.07], [7.58, -0.01, 26.87], [-1.89, 3.33, 26.82], [0.02, 6.56, 26.88], [1.93, 3.26, 26.83], [3.74, 6.55, 29.21], [-1.87, 3.41, 29.12], [0.04, 6.53, 29.22], [1.98, 3.21, 29.15], [1.89, 5.37, 30.04], [3.92, 2.17, 29.9], [-1.91, 5.58, 30.11], [0.02, 2.19, 29.82], [-0.28, 2.78, 32.0], [-0.72, 4.45, 46.38], [4.34, 0.06, 45.45], [1.81, 0.06, 44.4], [4.34, 0.06, 42.62], [1.81, 0.06, 41.61], [-0.72, 4.45, 40.59], [1.81, 0.06, 38.79], [-0.73, 4.44, 37.78], [4.34, 0.05, 36.81], [-0.8, 4.36, 34.93], [4.23, 0.05, 34.06], [-1.97, 6.44, 32.74], [6.87, 0.06, 46.38], [0.55, 2.25, 45.45], [5.61, 2.25, 44.4], [0.55, 2.26, 42.62], [5.6, 2.25, 41.61], [6.87, 0.06, 40.59], [5.6, 2.25, 38.79], [6.87, 0.07, 37.8], [0.55, 2.25, 36.78], [6.8, 0.15, 34.95], [0.67, 2.21, 34.05], [4.77, 2.28, 32.48], [3.08, 2.25, 46.38], [4.34, 4.45, 45.45], [1.81, 4.45, 44.4], [4.34, 4.45, 42.62], [1.81, 4.45, 41.61], [3.07, 2.25, 40.59], [1.81, 4.45, 38.79], [3.08, 2.27, 37.84], [4.33, 4.48, 36.79], [3.08, 2.25, 35.09], [4.18, 4.47, 34.03], [1.77, 4.7, 32.67]], "largest_force_eV_per_A": 0.013}, "notes_on_the_results": {"known_limit": "Against measurements of liquid metals on crystals with a gap, this method's works of separation did worse than predicting no change. They are those of ideal, clean faces, and can be many times the measured ones, above all on diamond, SiC and nitrides. ", "warnings": ["ZnS's bare levels, and so the dipole, are those of its partly filled plane, and may be far from a real surface's. So may the line-up, where the crystals hardly bond.", "Alone, the slab of ZnS has rearranged, moving an atom of S by 2.3 Å. Its bare levels are that slab's, and the work is measured against it."]}, "run_times": ["structure search with the learned potential PET-MAD and D3 (100 atoms): 242 s on 16 vCPUs (AMD EPYC).", "r²SCAN+rVV10 potentials and edges of a bulk crystal in our DFT code (8 atoms): 7 s on 16 vCPUs (AMD EPYC).", "HSE06 band edges of a bulk crystal in our DFT code (8 atoms): 20 s on 16 vCPUs (Intel Xeon).", "r²SCAN+rVV10 relaxation of a slab in our DFT code, 5 runs (36 to 100 atoms): 68 to 628 s each on 16 vCPUs (AMD EPYC, Intel Xeon).", "r²SCAN+rVV10 single point of a slab in our DFT code, 2 runs (100 atoms): 175 to 216 s each on 60 vCPUs (Intel Xeon).", "r²SCAN+rVV10 single point of a slab in our DFT code, 3 runs (36 to 64 atoms): 74 to 97 s each on 16 vCPUs (AMD EPYC, Intel Xeon)."]}